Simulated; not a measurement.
{"property": "local vibrational modes of a defect", "host": "wurtzite AlN", "formula": "AlN", "defect": "Zr on a site of Al paired with an interstitial N", "symbol": "Zr_Al–N_i", "charge": "0", "space_group_of_the_host": "P6_3mc", "series": ["Local modes of an interstitial N paired with another defect, in wurtzite AlN", "Local modes of Zr_Al–N_i in wurtzite AlN, by charge", "Local modes of Zr_Al–N_i(0) across hosts"], "method": "Every value is calculated by DFT, and not measured, in the plane-wave PAW program VASP 6.6.1, and is in the meta-GGA r²SCAN unless it's under another method's name. The cell has 72 sites, on the lattice of r²SCAN in our DFT code, with one mean-value k-point, a cutoff of 500 eV and the PAW files Al, N_GW_new and Zr_sv_GW. Each run began with a rough one in PBEsol. The form and spin that it starts from were the lowest at this charge in HSE06, in a search of many sites, shapes and spins in our DFT code, on an earlier build, in which this charge is stable for some Fermi levels. That leaves out states whose carrier spreads into the host's bands. Such a search misses a lower form in about 4% of cases. r²SCAN relaxed that start, and moved the light atom (N#1) by ±0.02 Å along three axes. The other force constants began as the perfect supercell's in r²SCAN, with guessed springs for new bonds. Those that a local mode needs were then calculated, by further moves along it, until at least 95% of it lay along calculated moves. That analysis is by our own code. To compare methods, the screened hybrid HSE06 and the GGAs PBEsol and RPBE were each set to relax the defect in that cell, and to move it there along the highest of those modes, up to three (only the highest of a degenerate set), allowing for a small change in their shape. All keep that one lattice. Each method's own would change its values. There is no dispersion term, spin–orbit coupling, temperature or zero-point expansion of the lattice.", "lab_check": "For modes of heavier atoms, r²SCAN passed a check against 45 measured lines in semiconductors, with none in an oxide. It found no mode for one. Its harmonic values of the rest were 2.0% off on average and 9% at worst, and its changes between defects in one host were 8% off, with the right sign in 269 of the 270 that were over 3%. HSE06 was about 2% off, and PBEsol and RPBE 3 to 4% too low. Over both H and heavier atoms, 45 isotope shifts were 4.6% off. Most of the measured lines were read in abstracts, reviews and tables, and no mode in a gap of the host's bands was among them.", "known_error": "In 95 defects in oxides, nitrides and other crystals with wide gaps, a cell of about twice this size changed local modes by 0.5% on average and 2.6% at most, but for one that relaxed otherwise. A 2×2×2 k-mesh changed those of about 120 defects by 0.2% on average and 3% at most. Harder PAW files at 950 eV changed 115 defects' modes by 0.5% on average and 7% at most. Moving every atom changed three defects' by at most 0.2%. A mode near a band's edge can count as local in one cell and not in another, and one can be missed if it's weakly localised, above all in a gap, or if it lies mostly on a displaced neighbour. Under 1,000 cm⁻¹ HSE06's values, which come from its forces, are now and then rough. ", "definitions": "A local mode here lies outside the perfect crystal's phonon bands (over 1% above their top, or in a gap and 2.5% clear of them), and has at least 30% of its kinetic energy on the light atoms and their neighbours. The defect's other atoms may have modes of their own, which are given apart, and only where they were calculated and lie over 2% above the bands. The point group is that of the atoms within about 3 Å of the defect, to 0.05 Å. Modes that it makes degenerate are given as one, at their mean, since the cell's shape and its k-points can split them, and can lower the point group too. Wavenumbers are harmonic unless they're called anharmonic, and are for each element's commonest isotope. Whether a mode shows in infrared absorption or Raman scattering isn't calculated. A light atom's force constants and own wavenumbers are with every other atom held, along its three principal axes, and aren't lines of a spectrum. Its quartiles are those of the wavenumbers among which its kinetic energy along that axis is shared once all atoms move. Inside the host's bands these are rough, since they rest mostly on the perfect crystal's force constants, and are no sharp lines. A small v is a vacancy.", "structure_in_r²SCAN": {"shape": "One Zr lies on a 4-fold site of Al, with 6 N at 2.05 to 2.87 Å. One N lies 0.80 Å from a 4-fold site of N, with 1 N at 1.48 Å, 2 Al at 1.78 to 1.90 Å and 1 Zr at 2.08 Å. Those two atoms are 2.08 Å apart. Of the host's other atoms, these have drawn apart: Al–N from 1.89 to 2.90 Å.", "point_group": "Cs", "atoms_Å": {"N#1": "0.000 0.000 0.000", "N#2": "-0.755 -1.274 0.009", "Al#3": "-0.528 1.517 0.763", "Al#4": "1.030 -1.442 0.677", "Zr#5": "-0.562 -0.542 -1.926"}, "largest_force_left_eV/Å": 0.005}, "electrons_in_r²SCAN": {"net_spin_μB": 0, "least_gap_within_one_spin_at_the_k_point_eV": 3.68, "energies_of_other_net_spins_above_it_unrelaxed_eV": {"2 μB": 3.77}}, "top_of_the_host's_phonon_bands_in_r²SCAN": "898 cm⁻¹, from the force constants of a perfect cell of 160 sites. Those lack the long-range field of the longest longitudinal optical waves, which may lie higher, or in a gap. Without that field a gap among the optical bands can also close, and a mode in it then isn't listed.", "local_modes": [{"r²SCAN_wavenumber_cm⁻¹": 1124, "degeneracy": 1, "lies": "25% above the host's phonon bands", "shares_of_its_kinetic_energy": {"N#2": 0.46, "N#1": 0.45, "Al#3": 0.03}, "moves_for_a_longest_of_1": {"N#1": "0.16 0.94 0.22", "N#2": "-0.76 -0.61 0.24", "Al#3": "0.08 -0.14 -0.09", "Al#4": "0.08 -0.05 0.02"}, "changes_of_bonds_with_those_moves": {"N#1–N#2": 1.8, "N#1–Al#3": -1.03, "N#1–Al#4": 0.65, "N#1–Zr#5": 0.52}, "direction_of_N#1's_move": "77° from the c axis", "isotopes_in_r²SCAN": [{"change": "¹⁵N in place of ¹⁴N at N#1", "wavenumber_cm⁻¹": 1108, "shift_cm⁻¹": -16.3}, {"change": "¹⁵N in place of ¹⁴N at N#2", "wavenumber_cm⁻¹": 1107, "shift_cm⁻¹": -16.9}], "by_method_cm⁻¹": {"r²SCAN": 1124, "HSE06": 1162, "PBEsol": 1105, "RPBE": 1095}, "methods'_range_as_%_of_their_mean": 6.0}], "light_atoms_in_r²SCAN": [{"atom": "N#1", "neighbours_Å": {"N#2": 1.481, "Al#3": 1.778, "Al#4": 1.897, "Zr#5": 2.079}, "principal_axes": [{"axis": "-0.04 -0.94 -0.34", "force_constant_eV/Å²": 43.0, "own_wavenumber_cm⁻¹": 913, "quartiles_cm⁻¹": [810, 890, 1120]}, {"axis": "-0.72 0.26 -0.64", "force_constant_eV/Å²": 16.0, "own_wavenumber_cm⁻¹": 558, "quartiles_cm⁻¹": [500, 520, 640]}, {"axis": "-0.69 -0.21 0.69", "force_constant_eV/Å²": 14.2, "own_wavenumber_cm⁻¹": 526, "quartiles_cm⁻¹": [330, 460, 630]}]}], "bonds_by_method_Å": {"N#1–N#2": {"r²SCAN": 1.481, "HSE06": 1.463, "PBEsol": 1.475, "RPBE": 1.489}}, "host_crystal": {"primitive_cell_Å": ["3.1071 0.0000 0.0000", "-1.5536 2.6908 0.0000", "0.0000 0.0000 4.9789"], "supercell_matrices": {"72 sites": [[-3, -1, -1], [3, 1, -1], [0, -3, 1]]}}, "run_times": ["r²SCAN relaxation, force constants and local modes, in VASP, in the small cell (73 atoms): 1,998 s on 16 vCPUs (Intel Xeon).", "HSE06 relaxation and displacements, in VASP, in the small cell (73 atoms): 1,027 s on 16 vCPUs (Intel Xeon).", "PBEsol relaxation and displacements, in VASP, in the small cell (73 atoms): 119 s on 16 vCPUs (Intel Xeon).", "RPBE relaxation and displacements, in VASP, in the small cell (73 atoms): 131 s on 16 vCPUs (AMD EPYC).", "r²SCAN single point at another spin, in VASP, in the small cell (73 atoms): 290 s on 16 vCPUs (AMD EPYC)."]}